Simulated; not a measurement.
{"material": "P4₂/mnm FeF₂(001) on F-43m TbNiSb(100)", "family": "junctions of semiconductors and insulators", "design": {"substrate": "TbNiSb", "film": "FeF2", "fit": 1}, "method": "One abrupt interface between two stoichiometric slabs in vacuum, at 0 K, with the film strained to the substrate. Indices are on the axes of each space group's standard setting. Each crystal was relaxed beforehand in r²SCAN+rVV10 in VASP. The learned potential PET-MAD ranked its faces and endings, and with D3 chose the arrangement, and but for magnetic metals and some other magnets set the film's thinning and inner displacements and each slab's far face, which DFT holds as they are. r²SCAN+rVV10 in our DFT code (PAW, 480 eV, dipole correction) relaxed up to 6 Å on each side of the interface, and the same atoms of each slab alone, for up to three pairs of endings. The values are those of the pair with the highest work of separation less the cost of its two cuts, which is the potential's less what the bare slabs gain in DFT. Band edges are those of the unstrained bulk crystals in HSE06, plus any spin–orbit shift from r²SCAN in VASP, lined up by the atoms' potentials in each slab's middle, and followed to the interface along any field there.", "check_against_measurements": {"summary": "The valence offsets were compared with published measurements on 103 pairs, whatever face was measured, and the conduction offsets on 40, many of them derived from measured gaps. They were 0.91 and 0.93 eV off (root mean square). Half of the valence offsets were within 0.38 eV, but 19 missed by over 1 eV, and the worst by 3.9 eV. Sorted afterwards, those with a face that is said to be made neutral by a partly filled plane, or with a warning of a field, did no better than predicting no change, and those with a gap of over 6 eV were about 1.2 eV off. The work and the dipole are unchecked. About a fifth of the library was added after this comparison: most of its magnets, ordered alloys and semimetals, every crystal of over 24 atoms, and those with Pr, Nd or a noble gas.", "properties": {"valence offset": {"bar": "missed, with a mean error in a change of 0.92 eV, against a bar of 0.35 and 1.76 for predicting no change", "least_change_taken_as_resolved": "0.95 eV"}, "conduction offset": {"bar": "missed, with a mean error in a change of 0.70 eV, against a bar of 0.35 and 1.42 for predicting no change", "least_change_taken_as_resolved": "0.95 eV"}}}, "known_limit": "Where our DFT code holds a lanthanide's 4f shell in the core, it uses pslibrary's PAW files with an added f projector. That projector was set by agreement with VASP, so a repeat in VASP isn't wholly independent.", "warnings": ["HSE06 can miss a magnet's gap by over 1 eV. It makes those of iron(III)'s and chromium(III)'s oxides too wide, and those of manganese(II)'s compounds too narrow.", "The 4f electrons of Tb are held in the core, as for a trivalent atom, by pslibrary's PAW files with an added f projector that was set by agreement with VASP.", "Nothing tests how far the two crystals would react in time, or whether this interface could be grown. Other faces, endings or oxygen contents can give very different values."], "caution": "Some of these results are doubtful; see the notes after them.", "substrate": {"formula": "TbNiSb", "space_group": "F-43m", "lattice_lengths_A": [6.316, 6.316, 6.316], "face": "(100)", "cells_in_the_ending": 2, "outer_planes_before_relaxing": "Ni, Tb₂Sb₂ at 1.6 Å", "on_the_relaxed_bare_face": "each element's outermost atom lies at a depth of 0.0 Å for Ni, 1.1 Å for Sb and 1.1 Å for Tb", "hse06_gap_eV": 0.45, "r2scan_rvv10_gap_without_spin_orbit_coupling_eV": 0.43, "spin_orbit_coupling_included": true, "bare_ionisation_energy_eV": 3.87, "bare_electron_affinity_eV": 3.43}, "film": {"formula": "FeF2", "space_group": "P4_2/mnm", "lattice_lengths_A": [4.618, 4.618, 3.331], "face": "(001)", "cells_in_the_ending": 1, "outer_planes_before_relaxing": "FeF₂, FeF₂ at 1.7 Å", "on_the_relaxed_bare_face": "each element's outermost atom lies at a depth of 0.0 Å for F and 0.2 Å for Fe", "space_group_note": "The group is that without the spins. The cell was relaxed in a magnetic order of lower symmetry.", "note": "The lattice lengths are the unstrained crystal's, and the bare levels the strained film's.", "hse06_gap_eV": 3.71, "r2scan_rvv10_gap_without_spin_orbit_coupling_eV": 1.29, "spin_orbit_coupling_included": false, "bare_ionisation_energy_eV": 5.45, "bare_electron_affinity_eV": 1.74}, "fit": "2 cells of FeF₂(001) on 2 of TbNiSb(100), with [1-10] along [001], in 39.9 Å² and 126 atoms; the film is strained by −3.3% and −3.3% in the plane and +3.9% along its normal", "values": {"valence_offset_eV": -1.88, "conduction_offset_eV": 1.38, "work_of_separation_J_per_m2": 1.81, "shortest_distance_across_A": 2.33, "interface_dipole_eV": -0.31, "alignment": "straddling (type I), with the lower conduction edge in TbNiSb and the higher valence edge in TbNiSb"}, "standard_errors": {}, "definitions": {"valence_offset_eV": "The film's valence edge less the substrate's.", "conduction_offset_eV": "The film's conduction edge less the substrate's.", "work_of_separation_J_per_m2": "The energy to part the interface into two relaxed slabs, with the film still strained.", "shortest_distance_across_A": "The shortest distance between an atom of the substrate and one of the film.", "interface_dipole_eV": "How far joining raises the film's levels against the substrate's, from where a common vacuum level puts them."}, "search": ["the learned potential PET-MAD, with D3's dispersion, relaxed 32 placings, and has a work of separation of 1.92 J/m² for this one", "TbNiSb(100) is made neutral by a partly filled outer plane, and ends, before relaxing and in 2 cells of its face, in Ni, Tb₂Sb₂ at 1.6 Å", "FeF₂ ends, before relaxing and in one cell of its face, in FeF₂, FeF₂ at 1.7 Å", "the potential has no spin, and was given Y in place of Tb and Zn in place of Fe"], "other_endings": [], "bonding": "shortest distance across 2.33 Å (F–Ni, the film's atom first); contacts within 1.17 times their covalent radii and 0.7 Å of both atoms' shortest: F–Tb 10.0 per nm² at 2.35–2.46 Å, Fe–Ni 5.0 per nm² at 2.48–2.49 Å, Fe–Sb 5.0 per nm² at 2.61 Å", "magnetism": ["bulk FeF₂ is antiferromagnetic, with 3.7 µB on Fe, which came lowest from 7 collinear starts in VASP's r²SCAN before it was relaxed; longer and non-collinear orders weren't tried, and the real crystal's may differ", "in our DFT code's spheres, which differ from VASP's, its magnetic atoms nearest the interface have 3.2 µB on Fe, against 3.2 µB on Fe at the bare face; inside the slab they have 3.3 to 3.4 µB on Fe", "FeF₂'s cells are counted as magnetic ones, and its slab's moments needn't cancel", "with spins started as in the bulk, the joined cell has −0.2 µB, and its parts 0.0"], "moments_of_the_structures_atoms_bohr_magnetons": [-0.0, 0.0, -0.0, 0.0, -0.0, -0.0, -0.0, 0.0, -0.0, 0.0, -0.0, -0.0, -0.0, 0.0, -0.0, 0.0, -0.0, -0.0, -0.0, 0.0, -0.0, 0.0, -0.0, -0.0, -0.0, 0.0, 0.0, 0.0, 0.0, 0.0, 0.0, 0.0, 0.0, 0.0, 0.0, 0.03, 0.03, -0.0, 0.02, -0.0, 0.02, 0.27, -3.15, -0.04, -0.04, 3.32, -0.02, -0.02, -3.35, 0.0, 0.0, 3.35, -0.01, -0.01, -3.34, -0.0, -0.0, 3.35, 0.0, 0.0, -3.35, -0.0, -0.0, 3.35, 0.0, 0.0, -3.35, -0.0, -0.0, 3.35, 0.0, 0.0, -3.35, -0.0, -0.0, 3.35, -0.0, -0.0, -3.36, -0.0, -0.0, 3.22, 0.03, 0.02, -3.15, -0.04, -0.04, 3.32, -0.02, -0.02, -3.35, 0.0, 0.0, 3.35, -0.01, -0.01, -3.34, -0.0, -0.0, 3.35, 0.0, 0.0, -3.35, -0.0, -0.0, 3.35, 0.0, 0.0, -3.35, -0.0, -0.0, 3.35, 0.0, 0.0, -3.35, -0.0, -0.0, 3.36, -0.0, -0.0, -3.36, -0.0, -0.0, 3.22, 0.02, 0.03], "structure": {"cell_A": [[4.466, 4.466, 0.0], [-4.466, 4.466, 0.0], [0.0, 0.0, 57.6]], "symbols": "Ni Tb Sb Tb Sb Ni Ni Tb Sb Tb Sb Ni Ni Tb Sb Tb Sb Ni Ni Tb Sb Tb Sb Ni Ni Tb Sb Tb Sb Ni Ni Tb Sb Tb Sb Ni Ni Tb Sb Tb Sb Ni Fe F F Fe F F Fe F F Fe F F Fe F F Fe F F Fe F F Fe F F Fe F F Fe F F Fe F F Fe F F Fe F F Fe F F Fe F F Fe F F Fe F F Fe F F Fe F F Fe F F Fe F F Fe F F Fe F F Fe F F Fe F F Fe F F Fe F F Fe F F", "substrate_atoms": 42, "positions_from_the_learned_potential_A": [[-2.23, 4.47, 6.55], [4.38, 4.47, 7.73], [-2.24, 2.24, 7.69], [0.08, 4.47, 7.73], [-2.24, 6.69, 7.68], [0.0, 6.7, 9.3], [-0.0, 2.24, 9.3], [-2.23, 6.69, 10.86], [0.01, 4.47, 10.87], [-2.24, 2.24, 10.86], [4.46, 4.47, 10.87], [-2.23, 4.47, 12.43], [2.23, 4.47, 12.43], [-4.47, 4.47, 14.01], [2.23, 6.7, 14.01], [0.0, 4.47, 14.01], [-2.23, 6.7, 14.01], [0.0, 6.7, 15.59], [0.0, 2.23, 15.59], [2.23, 2.23, 17.17], [0.0, 4.47, 17.17], [-2.23, 2.23, 17.17], [0.0, 0.0, 17.17], [-2.23, 4.47, 18.74], [2.23, 4.47, 18.74], [-4.47, 4.47, 20.32], [-2.23, 2.23, 20.32], [0.0, 4.47, 20.32], [2.23, 2.23, 20.32], [0.0, 6.7, 21.9], [0.0, 2.23, 21.9], [2.23, 2.23, 23.41], [-0.0, 4.48, 23.55], [2.23, 6.7, 23.41], [-0.0, 8.92, 23.55], [-2.23, 4.46, 25.1], [2.23, 4.46, 25.09], [-0.01, 8.72, 26.99], [-2.15, 2.22, 26.43], [-0.01, 4.67, 26.98], [2.14, 2.23, 26.43], [-0.01, 2.23, 27.77], [-0.02, 4.45, 50.82], [-1.32, 3.17, 51.05], [1.29, 5.72, 51.05], [2.21, 2.22, 49.47], [-0.89, 5.36, 49.28], [0.85, 3.54, 49.28], [-0.02, 4.45, 47.66], [-1.41, 3.11, 47.73], [1.37, 5.79, 47.73], [2.21, 2.22, 46.07], [-0.87, 5.35, 46.07], [0.83, 3.55, 46.07], [-0.02, 4.45, 44.34], [-1.36, 3.07, 44.34], [1.32, 5.83, 44.34], [2.21, 2.22, 42.61], [-0.87, 5.35, 42.61], [0.83, 3.55, 42.61], [-0.02, 4.45, 40.88], [-1.36, 3.07, 40.88], [1.32, 5.83, 40.88], [2.21, 2.22, 39.15], [-0.87, 5.35, 39.15], [0.83, 3.55, 39.15], [-0.02, 4.45, 37.42], [-1.36, 3.07, 37.42], [1.32, 5.83, 37.42], [2.21, 2.22, 35.69], [-0.87, 5.35, 35.69], [0.83, 3.55, 35.69], [-0.02, 4.45, 33.96], [-1.36, 3.07, 33.96], [1.32, 5.83, 33.96], [2.18, 2.23, 32.38], [-0.96, 5.28, 32.3], [0.95, 3.71, 32.27], [-0.0, 4.57, 30.7], [-1.19, 3.01, 30.7], [1.29, 6.02, 30.61], [2.06, 2.15, 29.11], [-1.04, 5.17, 28.98], [1.01, 3.98, 28.99], [4.45, 4.45, 50.82], [3.14, 3.17, 51.05], [-3.18, 5.72, 51.05], [2.21, 6.68, 49.47], [-0.89, 0.9, 49.28], [0.85, 8.0, 49.28], [4.45, 4.45, 47.66], [3.06, 3.11, 47.73], [-3.1, 5.79, 47.73], [2.21, 6.68, 46.07], [-0.87, 0.88, 46.07], [0.83, 8.02, 46.07], [4.45, 4.45, 44.34], [-1.36, 7.53, 44.34], [1.32, 1.37, 44.34], [2.21, 6.68, 42.61], [-0.87, 0.88, 42.61], [0.83, 8.02, 42.61], [4.45, 4.45, 40.88], [-1.36, 7.53, 40.88], [1.32, 1.37, 40.88], [2.21, 6.68, 39.15], [-0.87, 0.88, 39.15], [0.83, 8.02, 39.15], [4.45, 4.45, 37.42], [-1.36, 7.53, 37.42], [1.32, 1.37, 37.42], [2.21, 6.68, 35.69], [-0.87, 0.88, 35.69], [0.83, 8.02, 35.69], [4.45, 4.45, 33.96], [-1.36, 7.53, 33.96], [1.32, 1.37, 33.96], [2.24, 6.67, 32.38], [3.48, 5.2, 32.27], [-3.54, 3.62, 32.3], [-0.03, 8.8, 30.71], [-1.32, 7.34, 30.61], [1.16, 1.42, 30.7], [-2.08, 2.29, 29.11], [3.43, 4.93, 28.99], [-3.48, 3.71, 28.98]], "relaxed_positions_A": [[-2.23, 4.47, 6.55], [4.38, 4.47, 7.73], [-2.24, 2.24, 7.69], [0.08, 4.47, 7.73], [-2.24, 6.69, 7.68], [0.0, 6.7, 9.3], [-0.0, 2.24, 9.3], [-2.23, 6.69, 10.86], [0.01, 4.47, 10.87], [-2.24, 2.24, 10.86], [4.46, 4.47, 10.87], [-2.23, 4.47, 12.43], [2.23, 4.47, 12.43], [-4.47, 4.47, 14.01], [2.23, 6.7, 14.01], [0.0, 4.47, 14.01], [-2.23, 6.7, 14.01], [0.0, 6.7, 15.59], [0.0, 2.23, 15.59], [2.23, 2.23, 17.17], [0.0, 4.47, 17.17], [-2.23, 2.23, 17.17], [0.0, 0.0, 17.17], [-2.23, 4.47, 18.74], [2.23, 4.47, 18.74], [-4.47, 4.47, 20.32], [-2.23, 2.23, 20.32], [0.0, 4.47, 20.32], [2.23, 2.23, 20.32], [0.0, 6.7, 21.9], [0.0, 2.23, 21.9], [2.23, 2.23, 23.4], [-0.0, 4.47, 23.54], [2.23, 6.7, 23.4], [-0.0, 8.92, 23.54], [-2.24, 4.46, 25.07], [2.23, 4.46, 25.04], [-0.01, 8.72, 26.94], [-2.13, 2.22, 26.39], [-0.01, 4.66, 26.94], [2.12, 2.23, 26.39], [-0.01, 2.23, 27.77], [-0.02, 4.45, 51.01], [-1.32, 3.18, 51.24], [1.29, 5.72, 51.24], [2.21, 2.22, 49.66], [-0.89, 5.36, 49.48], [0.85, 3.54, 49.47], [-0.02, 4.45, 47.85], [-1.41, 3.11, 47.92], [1.37, 5.8, 47.92], [2.22, 2.22, 46.26], [-0.87, 5.35, 46.27], [0.83, 3.55, 46.26], [-0.02, 4.45, 44.54], [-1.35, 3.07, 44.53], [1.32, 5.83, 44.53], [2.22, 2.22, 42.8], [-0.87, 5.35, 42.81], [0.83, 3.55, 42.8], [-0.02, 4.45, 41.08], [-1.35, 3.07, 41.08], [1.32, 5.83, 41.08], [2.22, 2.22, 39.35], [-0.87, 5.35, 39.35], [0.83, 3.55, 39.35], [-0.02, 4.45, 37.62], [-1.35, 3.07, 37.62], [1.32, 5.83, 37.62], [2.22, 2.22, 35.89], [-0.87, 5.35, 35.89], [0.83, 3.55, 35.89], [-0.02, 4.45, 34.16], [-1.35, 3.07, 34.16], [1.32, 5.83, 34.16], [2.2, 2.22, 32.44], [-0.96, 5.27, 32.45], [0.91, 3.66, 32.43], [-0.02, 4.51, 30.74], [-1.27, 3.02, 30.73], [1.27, 5.96, 30.72], [2.15, 2.22, 29.0], [-1.0, 5.21, 29.0], [1.02, 3.89, 29.04], [4.45, 4.45, 51.01], [3.15, 3.18, 51.24], [-3.18, 5.72, 51.24], [2.21, 6.68, 49.66], [-0.89, 0.9, 49.48], [0.85, 8.0, 49.47], [4.45, 4.45, 47.85], [3.06, 3.11, 47.92], [-3.1, 5.8, 47.92], [2.22, 6.68, 46.26], [-0.87, 0.88, 46.27], [0.83, 8.02, 46.26], [4.45, 4.45, 44.54], [-1.35, 7.54, 44.53], [1.32, 1.37, 44.53], [2.22, 6.68, 42.8], [-0.87, 0.88, 42.81], [0.83, 8.02, 42.8], [4.45, 4.45, 41.08], [-1.35, 7.54, 41.08], [1.32, 1.37, 41.08], [2.22, 6.68, 39.35], [-0.87, 0.88, 39.35], [0.83, 8.02, 39.35], [4.45, 4.45, 37.62], [-1.35, 7.54, 37.62], [1.32, 1.37, 37.62], [2.22, 6.68, 35.89], [-0.87, 0.88, 35.89], [0.83, 8.02, 35.89], [4.45, 4.45, 34.16], [-1.35, 7.54, 34.16], [1.32, 1.37, 34.16], [2.23, 6.68, 32.44], [3.52, 5.24, 32.43], [-3.54, 3.64, 32.45], [-0.01, 8.86, 30.74], [-1.3, 7.41, 30.72], [1.24, 1.42, 30.73], [-2.17, 2.22, 29.0], [3.41, 5.01, 29.04], [-3.49, 3.69, 29.01]], "largest_force_eV_per_A": 0.059}, "notes_on_the_results": {"warnings": ["TbNiSb's bare levels, and so the dipole, are those of its partly filled plane, and may be far from a real surface's. So may the line-up, where the crystals hardly bond.", "The joined cell has next to no gap in r²SCAN, so the offsets depend on how the states there are filled.", "FeF₂'s d shells can be filled in several ways of nearly equal energy, and no lower one was sought, in the bulk or in a slab. Its gap and the work are less sure for that."]}, "run_times": ["structure search with the learned potential PET-MAD and D3 (126 atoms): 428 s on 16 vCPUs (AMD EPYC).", "r²SCAN+rVV10 potentials and edges of a bulk crystal in our DFT code, 2 runs (3 to 6 atoms): 6 s each on 16 vCPUs (AMD EPYC).", "HSE06 band edges of a bulk crystal in our DFT code (3 atoms): 18 s on 16 vCPUs (AMD EPYC).", "HSE06 band edges of a bulk crystal in our DFT code (6 atoms): 11 s on 16 vCPUs (AMD EPYC).", "r²SCAN+rVV10 relaxation of a slab in our DFT code, 3 runs (42 to 126 atoms): 77 to 2,736 s each on 16 vCPUs (AMD EPYC, Intel Xeon).", "r²SCAN+rVV10 single point of a slab in our DFT code, 3 runs (42 to 126 atoms): 32 to 545 s each on 16 vCPUs (AMD EPYC)."]}